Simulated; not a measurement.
{"title": "Electromigration barriers: the Al interstitial in HfAl", "crystal": {"formula": "HfAl", "structure": "CrB type", "space group": "Cmcm (63)", "r²SCAN conventional cell's edges in Å, and its angles": [3.25, 10.82, 4.272, 90.0, 90.0, 90.0]}, "method": "Plane-wave PAW DFT in our DFT code, in a periodic cell of 96 sites, at the perfect crystal's lattice at 0 K, with no spin–orbit coupling or zero-point energy. The learned potential PET-MAD proposed the starting structures, and gives none of the values. Structures and vibrations are r²SCAN's, without spin, with 0.25 eV of Gaussian smearing and k-points about 0.24 Å⁻¹ apart. Energies are single points on an interpolated mesh that is three times as fine, extrapolated from 0.15 eV of smearing to none, each with a search for lower electronic and magnetic states at 0.37 Å⁻¹. PBEsol and RPBE take those structures, scaled to their own volumes of the crystal. The smooth cutoff's middle is 360 eV in r²SCAN and 360 eV in the others. Each energy is corrected to zero pressure, by r²SCAN's stress and bulk modulus.", "lab_check": "This method missed its lab check. The main method differed from the measured values of 12 energies of vacancies' formation and migration by 12% on average; 5 elements' activation energies of self-diffusion by 3% on average; 5 elements' diffusion coefficients at high temperatures by a factor of 6.9 on average (all too low); 7 tracers' activation energies in compounds by 27% on average (5 too high); and 4 tracers' diffusion coefficients in compounds by a factor of 110 on average (all too low). Those are in Al, Co, Cu, Mo, MoSi2, Ni2Si, Ni3Al, NiAl, TiAl and W, and we found no firm value for Ru, Rh or Ir. Only the compounds' tracers were outside our limits. Compounds were taken as exactly stoichiometric, though a slight excess of one element can move their energies by more than these misses.", "our_tests": "In r²SCAN, in five or six crystals of high symmetry, cells of over twice the size moved 24 single defects' formation energies by 2% on average (0.13 eV at most), and 10 vacancies' barriers by 2% (0.08 eV). One of those cells' 9 searches for an interstitial missed its lowest form, by 0.2 eV. Denser k-points moved such energies by under 1% on average, and prefactors by up to threefold. A second search, on another potential, repeated 20 of 20 defects' barriers, and VASP's single points differed on 13 by under 1% on average (0.04 eV at most). A search can still miss a lower form or route. ", "about": "As this defect travels it carries 1 Al atom with it. A migration barrier is the highest saddle of the lowest route found on which the defect advances without end, over the lowest form that has the same atoms, which needn't lie on that route. How much it carries depends on its number too, so the activation energy adds its formation energy, with atoms taken from or given to the bulk. That is an effective energy at 300 °C, with the chemical potentials that the bulk's single defects set at the exact composition. Rates are from classical harmonic transition-state theory, with the forms in equilibrium with each other, and are poor for barriers under about 0.15 eV. All methods use r²SCAN's vibrations of all the free atoms, in which any mode under 1.0 THz counts as that, but for a saddle's unstable one. Diffusion is that of a walk on the listed hops. A hop with no prefactor of its own takes that of r²SCAN's limiting one, and a form with no vibrations of its own takes the entropy of r²SCAN's lowest. The walk's count of parallel paths can be threefold off. The temperatures stand for a working chip, an accelerated test and the hottest step in making its wiring, at zero pressure. The current's force isn't calculated here. Lengths are in Å, volumes in Å³, charges in e and moments in μB. Bader charges are rough, and are left out where the program found their basins unstable.", "search": {"about": "The potential tried the extra atom's hops, alone and in exchange with a neighbour. The defect could have at most two further misplaced atoms or empty sites, within about 5 Å. It sought no saddle over 7 eV. r²SCAN screened the likely hops by single points, and refined the lowest routes by climbing-image elastic bands.", "on the potential": {"forms": 2, "elastic bands": 132}, "in r²SCAN": {"single points": 11, "relaxations": 5, "elastic bands": 6}}, "effective formation energy of its lowest form, eV": {"r²SCAN": 3.28, "PBEsol": 3.09, "RPBE": 3.05, "spread": "0.23 eV, or 7% of their mean size"}, "supercell": [[-9.7495, 0.0, 8.5434], [-9.7495, 0.0, -8.5434], [0.0, -10.8201, -8.5434]], "perfect crystal, in r²SCAN": {"Al": {}, "Hf": {}}, "forms, with energies over each method's lowest": [{"form": 1, "energy, eV": {"r²SCAN": 0.0, "PBEsol": 0.0, "RPBE": 0.0}, "in r²SCAN": {"parts": [{"part": "Al interstitial", "neighbours": {"Al": "2 at 2.38", "Hf": "2 at 2.54, 2 at 2.57"}}], "structure": {"elements, in order": "Al49Hf48", "positions": [[-16.2084, -4.6489, -1.0279], [-14.644, -0.76, 1.0642], [-14.5694, -10.093, -5.3617], [-13.0345, -6.1615, -3.2038], [-13.0313, -4.6557, -1.0693], [-11.4518, -0.7985, -3.2038], [-11.4292, -10.0931, -9.5893], [-11.3547, -0.76, 1.0716], [-11.3859, -10.0595, -5.3363], [-11.3824, -0.7429, 5.3396], [-11.3858, -10.0595, -1.0713], [-9.9095, -6.1355, -7.3936], [-9.7559, -4.6236, -5.3128], [-9.7135, -6.1732, -3.2038], [-9.7559, -4.6236, -1.0948], [-9.9094, -6.1355, 0.986], [-9.7903, -4.6488, 3.1636], [-8.1246, -0.7229, -3.2038], [-8.1246, -9.9819, -9.6137], [-8.1245, -0.7754, 1.0556], [-8.1245, -10.069, -5.3343], [-8.1245, -0.7959, 5.3396], [-8.1245, -10.069, -1.0732], [-6.3395, -6.1354, -7.3935], [-6.4932, -4.6236, -5.3128], [-6.5355, -6.1732, -3.2038], [-6.4932, -4.6236, -1.0948], [-16.0892, -6.1354, -7.5574], [-16.2083, -4.6488, -5.3797], [-4.7973, -0.7982, -3.2038], [-4.8201, -10.093, -9.5893], [-4.8945, -0.76, 1.0716], [-4.8632, -10.0595, -5.3363], [-14.6163, -0.743, -3.2038], [-14.6128, -10.0596, -9.6147], [-3.2498, -6.1655, -7.4754], [-3.2177, -4.6558, -5.3383], [-3.2147, -6.1616, -3.2038], [-3.2177, -4.6557, -1.0693], [-12.9992, -6.1655, -7.4756], [-13.0313, -4.6557, -5.3384], [-11.3547, -0.76, -7.4792], [-11.4294, -10.0931, -13.9051], [-10.1277, -6.0717, -11.7473], [-9.7902, -4.6489, -9.5713], [-8.1245, -0.7755, -7.4632], [-8.1246, -9.982, -13.8808], [-17.8745, -7.3573, -3.2036], [-15.8712, -6.0722, -3.2039], [-6.3417, -9.2015, -11.7472], [-16.2483, -1.7713, -1.0721], [-14.6011, -3.6202, 1.0956], [-14.6103, -7.2369, -5.4086], [-12.9983, -9.0526, -3.2038], [-13.018, -1.7779, -1.0416], [-11.3978, -3.6668, -3.2038], [-11.388, -7.2371, -9.5425], [-11.3975, -3.6202, 1.0402], [-11.4146, -7.1688, -5.2803], [-1.63, -3.5775, -3.2037], [-11.4146, -7.1688, -1.1272], [-9.7677, -9.0519, -7.452], [-9.7543, -1.7303, -5.308], [-9.75, -9.0607, -3.2038], [-9.7542, -1.7303, -1.0996], [-9.7676, -9.052, 1.0445], [-9.7503, -1.7711, 3.2079], [-8.1246, -3.608, -3.2038], [-8.1244, -7.0788, -9.2199], [-8.1245, -3.6973, 1.064], [-8.1245, -7.1557, -5.3896], [-17.8741, -3.7366, -3.2038], [-8.1245, -7.1557, -1.018], [-6.4814, -9.0518, -7.452], [-6.4948, -1.7303, -5.3079], [-6.4991, -9.0608, -3.2038], [-6.4949, -1.7303, -1.0997], [-16.231, -9.0519, -7.4989], [-6.4988, -1.7712, 3.2078], [-4.8513, -3.6666, -3.2038], [-4.8609, -7.237, -9.5424], [-4.8516, -3.6202, 1.0401], [-4.8344, -7.1689, -5.2804], [-14.6191, -3.5777, -3.2037], [-14.584, -7.1689, -9.6705], [-3.2498, -9.0485, -7.4756], [-12.9806, -1.7779, 3.1774], [-13.0004, -9.0528, -11.7471], [-3.2311, -1.7778, -1.0416], [-12.9993, -9.0485, -7.4755], [-13.0181, -1.7779, -5.3661], [-11.3974, -3.6202, -7.4479], [-1.6386, -7.2371, -5.4085], [-9.9078, -9.2017, -11.7473], [-9.7503, -1.7712, -9.6155], [-8.1245, -3.6974, -7.4717], [-17.874, -7.0788, -5.7308]]}}}], "hops, with energies likewise": [{"hop": 1, "from form": 1, "to form": 1, "moves": ["Al goes 1.79 Å, from off the sites to Al's site", "Al goes 1.79 Å, from Al's site to off the sites"], "saddle, eV": {"r²SCAN": 0.31, "PBEsol": 0.19, "RPBE": 0.24}, "r²SCAN Vineyard prefactor from form 1, THz": 13.0}, {"hop": 2, "from form": 1, "to form": 1, "moves": ["Al goes 3.08 Å"], "saddle, eV": {"r²SCAN": 1.52, "PBEsol": 1.42, "RPBE": 1.34}, "r²SCAN Vineyard prefactor from form 1, THz": 30.0}, {"hop": 3, "from form": 1, "to form": 1, "moves": ["Al goes 2.51 Å, from Al's site to Al's site", "Al goes 2.04 Å, from Al's site to off the sites", "Al goes 2.04 Å, from off the sites to Al's site"], "saddle, eV": {"r²SCAN": 1.61, "PBEsol": 1.46, "RPBE": 1.41}, "r²SCAN Vineyard prefactor from form 1, THz": 18.0}], "directions": {"along a": {"the hops in one period of r²SCAN's route, each in some orientation and sense": [1], "limiting hop": {"r²SCAN": 1, "PBEsol": 1, "RPBE": 1}, "migration barrier, eV": {"r²SCAN": 0.31, "PBEsol": 0.19, "RPBE": 0.24, "spread": "0.12 eV, or 47% of their mean size"}, "activation energy, with its formation, eV": {"r²SCAN": 3.59, "PBEsol": 3.29, "RPBE": 3.29, "spread": "0.31 eV, or 9% of their mean size"}, "r²SCAN migration volume": -1.7, "rates": {"r²SCAN unstable mode, i THz": 1.5, "r²SCAN Vineyard prefactor from form 1, in the fixed cell, THz": 13.0, "prefactor with thermal expansion, as used, THz": 8.7, "log10 of the passages over one such saddle each way, per second, over the number of defects in the lowest form": {"100 °C": {"r²SCAN": 8.8, "PBEsol": 10.3, "RPBE": 9.7, "spread": 1.5}, "300 °C": {"r²SCAN": 10.2, "PBEsol": 11.2, "RPBE": 10.8, "spread": 1.0}, "400 °C": {"r²SCAN": 10.6, "PBEsol": 11.5, "RPBE": 11.2, "spread": 0.9}}}, "log10 of the defect's own diffusion coefficient at 300 °C, in cm²/s": {"r²SCAN": -4.8, "PBEsol": -3.7, "RPBE": -4.1}, "limiting saddle, in r²SCAN": {"moving atoms": [{"element": "Al", "off the straight line": 0.38, "neighbours": {"Al": "1 at 2.35, 1 at 2.46, 2 at 2.84", "Hf": "2 at 2.62, 1 at 2.82, 1 at 2.94"}}, {"element": "Al", "off the straight line": 0.38, "neighbours": {"Al": "1 at 2.35, 1 at 2.46, 2 at 2.84", "Hf": "2 at 2.62, 1 at 2.82, 1 at 2.94"}}], "structure": {"elements, in order": "Al49Hf48", "positions": [[-16.2492, -4.7548, -1.1573], [-14.6346, -0.793, 1.0408], [-14.6431, -10.0844, -5.3607], [-12.626, -6.1568, -3.2038], [-12.9743, -4.6694, -1.0773], [-11.3254, -0.7423, -3.2038], [-11.3304, -10.0646, -9.6214], [-11.3744, -0.7661, 1.0679], [-11.4185, -10.0646, -5.3296], [-11.4234, -0.7422, 5.3396], [-11.4186, -10.0645, -1.0781], [-9.8095, -6.1404, -7.4418], [-9.7335, -4.6413, -5.3364], [-9.7326, -6.1721, -3.2038], [-9.7334, -4.6413, -1.0712], [-9.8096, -6.1404, 1.0342], [-9.7745, -4.6694, 3.213], [-8.118, -0.7461, -3.2038], [-8.1057, -10.0844, -9.5902], [-8.1141, -0.7929, 1.095], [-8.129, -10.0686, -5.3256], [-8.131, -0.7405, 5.3396], [-8.1289, -10.0686, -1.082], [-6.4997, -6.1516, -7.4262], [-6.4996, -4.6377, -5.3355], [-6.4996, -6.1684, -3.2038], [-6.4997, -4.6377, -1.0721], [-16.2491, -6.1515, -7.5248], [-16.2492, -4.7549, -5.2502], [-4.8813, -0.7461, -3.2038], [-4.8935, -10.0843, -9.5902], [-4.8852, -0.793, 1.095], [-4.8704, -10.0686, -5.3257], [-14.6178, -0.7406, -3.2038], [-14.6199, -10.0686, -9.6253], [-3.1897, -6.1404, -7.4419], [-3.2658, -4.6412, -5.3364], [-3.2667, -6.1721, -3.2038], [-3.2658, -4.6412, -1.0712], [-12.9393, -6.1404, -7.5091], [-12.9742, -4.6693, -5.3304], [-11.3744, -0.7661, -7.4755], [-11.3301, -10.0646, -13.8729], [-10.1232, -6.1568, -11.7471], [-9.7745, -4.6694, -9.6206], [-8.1141, -0.7929, -7.5026], [-8.1059, -10.0844, -13.9041], [-17.4238, -6.3429, -3.204], [-15.0751, -6.3429, -3.2036], [-6.4997, -9.0409, -11.7472], [-16.2491, -1.8105, -1.1014], [-14.6322, -3.6828, 1.0265], [-14.5583, -7.2558, -5.609], [-13.0712, -8.994, -3.2039], [-12.9806, -1.77, -1.0853], [-11.3404, -3.6048, -3.2038], [-11.3901, -7.2074, -9.5518], [-11.3744, -3.6292, 1.0679], [-11.3587, -7.2073, -5.3992], [-1.6589, -3.6047, -3.2038], [-11.3587, -7.2072, -1.0085], [-9.756, -9.0701, -7.4455], [-9.7329, -1.7699, -5.3529], [-9.7663, -9.0632, -3.2038], [-9.7329, -1.7698, -1.0547], [-9.756, -9.0701, 1.0377], [-9.7682, -1.77, 3.2211], [-8.119, -3.6397, -3.2038], [-8.1904, -7.2559, -9.3419], [-8.1166, -3.6828, 1.1092], [-8.1335, -7.1715, -5.3344], [-17.9264, -3.5673, -3.2037], [-8.1335, -7.1716, -1.0732], [-6.4997, -9.0614, -7.4348], [-6.4997, -1.7655, -5.3458], [-6.4996, -9.056, -3.2038], [-6.4996, -1.7655, -1.0618], [-16.2492, -9.0614, -7.5161], [-6.4997, -1.8104, 3.2372], [-4.8803, -3.6397, -3.2038], [-4.8087, -7.2559, -9.3417], [-4.8826, -3.6829, 1.1093], [-4.8658, -7.1716, -5.3344], [-14.5719, -3.5673, -3.2038], [-14.6153, -7.1715, -9.6166], [-3.2432, -9.0701, -7.4453], [-13.0158, -1.7698, 3.1905], [-12.9825, -9.0632, -11.7472], [-3.2663, -1.7698, -1.0547], [-12.9928, -9.0701, -7.5055], [-12.9806, -1.77, -5.3223], [-11.3744, -3.6292, -7.4755], [-1.6406, -7.2073, -5.3991], [-9.6776, -8.994, -11.7471], [-9.7682, -1.77, -9.6287], [-8.1166, -3.6828, -7.5169], [-17.94, -7.2559, -5.6093]]}}}, "along b": {"the hops in one period of r²SCAN's route, each in some orientation and sense": [3, 2], "limiting hop": {"r²SCAN": 3, "PBEsol": 3, "RPBE": 3}, "migration barrier, eV": {"r²SCAN": 1.61, "PBEsol": 1.46, "RPBE": 1.41, "spread": "0.21 eV, or 14% of their mean size"}, "activation energy, with its formation, eV": {"r²SCAN": 4.9, "PBEsol": 4.56, "RPBE": 4.46, "spread": "0.44 eV, or 9% of their mean size"}, "r²SCAN migration volume": 3.2, "rates": {"r²SCAN unstable mode, i THz": 3.7, "r²SCAN Vineyard prefactor from form 1, in the fixed cell, THz": 18.0, "prefactor with thermal expansion, as used, THz": 39.0, "log10 of the passages over one such saddle each way, per second, over the number of defects in the lowest form": {"100 °C": {"r²SCAN": -8.2, "PBEsol": -6.2, "RPBE": -5.4, "spread": 2.8}, "300 °C": {"r²SCAN": -0.6, "PBEsol": 0.7, "RPBE": 1.2, "spread": 1.8}, "400 °C": {"r²SCAN": 1.5, "PBEsol": 2.6, "RPBE": 3.0, "spread": 1.5}}}, "log10 of the defect's own diffusion coefficient at 300 °C, in cm²/s": {"r²SCAN": -15.2, "PBEsol": -13.9, "RPBE": -13.4}, "limiting saddle, in r²SCAN": {"moving atoms": [{"element": "Al", "off the straight line": 0.43, "neighbours": {"Al": "2 at 2.38, 2 at 2.74", "Hf": "2 at 2.55"}}, {"element": "Al", "off the straight line": 0.23, "neighbours": {"Al": "1 at 2.38, 1 at 2.65, 1 at 2.79", "Hf": "1 at 2.54, 1 at 2.71, 1 at 2.72, 1 at 3.01, 1 at 3.09"}}, {"element": "Al", "off the straight line": 0.23, "neighbours": {"Al": "1 at 2.38, 1 at 2.65, 1 at 2.79", "Hf": "1 at 2.54, 1 at 2.71, 1 at 2.72, 1 at 3.01, 1 at 3.09"}}], "structure": {"elements, in order": "Al49Hf48", "positions": [[-16.1461, -4.6553, -1.0337], [-14.6793, -0.7698, 1.064], [-14.6793, -10.0502, -5.3356], [-13.0014, -6.1522, -3.2166], [-13.0014, -4.6678, -1.0551], [-11.4328, -0.8111, -3.2042], [-11.4081, -10.1831, -9.5884], [-11.3449, -0.7913, 1.0867], [-11.3449, -10.0288, -5.3583], [-11.4082, -0.637, 5.3168], [-11.4328, -10.0091, -1.0675], [-9.7844, -6.0988, -7.5055], [-9.8408, -4.6546, -5.3063], [-9.7185, -6.1792, -3.1983], [-9.7185, -4.6409, -1.0735], [-9.8407, -6.1654, 1.0346], [-9.7844, -4.7214, 3.234], [-8.0921, -0.7447, -3.1894], [-8.1025, -10.0453, -9.588], [-8.1281, -0.7762, 1.0683], [-8.1281, -10.0438, -5.34], [-8.1024, -0.7747, 5.3163], [-8.0921, -10.0754, -1.0823], [-6.3875, -6.154, -7.4124], [-6.3157, -4.688, -5.2522], [-6.516, -6.1911, -3.1828], [-6.516, -4.629, -1.0889], [-16.0653, -6.1321, -7.5628], [-16.1373, -4.666, -5.4026], [-4.8847, -0.7304, -3.1998], [-4.8819, -10.0278, -9.6234], [-4.8697, -0.7361, 1.0559], [-4.8696, -10.084, -5.3276], [-14.6314, -0.7923, -3.1917], [-14.6342, -10.0897, -9.6152], [-3.2116, -6.1877, -7.4515], [-3.2541, -4.6586, -5.3272], [-3.2223, -6.1699, -3.1747], [-3.2225, -4.6503, -1.0969], [-13.0037, -6.1615, -7.4878], [-12.9611, -4.6324, -5.3635], [-11.373, -0.7485, -7.4732], [-11.373, -10.0716, -13.8852], [-10.554, -5.41, -10.6792], [-8.9987, -4.1751, -9.3709], [-8.1454, -0.7768, -7.4653], [-8.1454, -10.0433, -13.8932], [-18.7483, -6.645, -3.4441], [-16.1462, -6.1648, -3.2379], [-6.5603, -8.9865, -11.7469], [-16.3097, -1.8335, -1.0682], [-14.5896, -3.6302, 1.0947], [-14.5897, -7.1898, -5.3663], [-13.0113, -9.0268, -3.2435], [-13.0113, -1.7932, -1.0282], [-11.3836, -3.664, -3.1641], [-11.4749, -7.444, -9.4472], [-11.3645, -3.6601, 1.0793], [-11.3646, -7.16, -5.351], [-1.7254, -3.3761, -3.3677], [-11.3835, -7.1561, -1.1076], [-9.741, -9.0384, -7.4802], [-9.7562, -1.7564, -5.2932], [-9.7469, -9.0577, -3.1828], [-9.7469, -1.7625, -1.0889], [-9.7562, -9.0637, 1.0215], [-9.741, -1.7817, 3.2087], [-8.1114, -3.6498, -3.2517], [-8.0823, -7.1267, -9.4685], [-8.1127, -3.6983, 1.0967], [-8.1127, -7.1218, -5.3685], [-17.8318, -3.6932, -3.3463], [-8.1114, -7.1703, -1.02], [-6.4831, -9.0413, -7.453], [-6.4888, -1.7657, -5.3061], [-6.4881, -9.0603, -3.2075], [-6.4881, -1.7598, -1.0642], [-16.2384, -9.0544, -7.509], [-6.4831, -1.7788, 3.1813], [-4.8388, -3.6264, -3.1539], [-4.8694, -7.1627, -9.5974], [-4.8159, -3.6064, 1.0119], [-4.8158, -7.2137, -5.2835], [-14.6189, -3.6574, -3.2176], [-14.5883, -7.1937, -9.6612], [-3.2551, -9.0513, -7.4499], [-13.0124, -1.7184, 3.1827], [-12.9891, -9.0924, -11.7404], [-3.2396, -1.7277, -1.0746], [-13.0124, -9.1017, -7.4543], [-13.0046, -1.7688, -5.3652], [-11.3092, -3.6122, -7.5311], [-1.5596, -7.208, -5.2842], [-9.8073, -9.2158, -11.7005], [-9.8072, -1.6043, -9.6581], [-7.9808, -3.632, -7.1083], [-17.7304, -7.1882, -5.7068]]}}}, "along c": {"the hops in one period of r²SCAN's route, each in some orientation and sense": [2, 2], "limiting hop": {"r²SCAN": 2, "PBEsol": 2, "RPBE": 2}, "migration barrier, eV": {"r²SCAN": 1.52, "PBEsol": 1.42, "RPBE": 1.34, "spread": "0.17 eV, or 12% of their mean size"}, "activation energy, with its formation, eV": {"r²SCAN": 4.8, "PBEsol": 4.51, "RPBE": 4.4, "spread": "0.40 eV, or 9% of their mean size"}, "r²SCAN migration volume": 3.0, "rates": {"r²SCAN unstable mode, i THz": 3.1, "r²SCAN Vineyard prefactor from form 1, in the fixed cell, THz": 30.0, "modes too soft to be harmonic, which count as 1.0 THz, with a slightly unstable one negative": [0.9], "prefactor with thermal expansion, as used, THz": 60.0, "log10 of the passages over one such saddle each way, per second, over the number of defects in the lowest form": {"100 °C": {"r²SCAN": -6.7, "PBEsol": -5.3, "RPBE": -4.4, "spread": 2.3}, "300 °C": {"r²SCAN": 0.4, "PBEsol": 1.3, "RPBE": 1.9, "spread": 1.5}, "400 °C": {"r²SCAN": 2.4, "PBEsol": 3.2, "RPBE": 3.7, "spread": 1.3}}}, "log10 of the defect's own diffusion coefficient at 300 °C, in cm²/s": {"r²SCAN": -14.6, "PBEsol": -13.7, "RPBE": -13.1}, "limiting saddle, in r²SCAN": {"moving atoms": [{"element": "Al", "off the straight line": 0.0, "neighbours": {"Hf": "2 at 2.43, 2 at 2.84", "Al": "2 at 2.48"}}], "structure": {"elements, in order": "Al49Hf48", "positions": [[-16.3198, -4.6715, -1.1136], [-14.6873, -0.7647, 1.0985], [-14.6664, -10.0913, -5.3007], [-13.0102, -6.1599, -3.2379], [-13.0251, -4.6942, -1.0919], [-11.5483, -0.8584, -3.1491], [-11.799, -10.1326, -9.462], [-11.4529, -0.7689, 1.1219], [-11.3479, -10.0383, -5.3306], [-11.3717, -0.7441, 5.346], [-11.372, -10.0569, -1.0412], [-9.7596, -6.2015, -7.4922], [-9.734, -4.6729, -5.3403], [-9.7169, -6.1843, -3.1924], [-9.7995, -4.5917, -1.0988], [-10.0212, -6.0887, 0.956], [-9.8202, -4.5744, 3.1208], [-8.054, -0.8356, -3.1208], [-7.8529, -10.1414, -9.4994], [-8.0746, -0.8183, 1.0988], [-8.1573, -10.0458, -5.351], [-8.1402, -0.7371, 5.3403], [-8.1145, -10.0287, -1.0512], [-6.5022, -6.1731, -7.5021], [-6.5024, -4.666, -5.346], [-6.5262, -6.1918, -3.2128], [-6.4213, -4.6411, -1.1219], [-15.8248, -6.0975, -7.6248], [-16.0754, -4.5517, -5.3943], [-4.8585, -0.768, -3.1636], [-4.8342, -10.0313, -9.5782], [-4.8492, -0.7158, 1.0919], [-4.8639, -10.0702, -5.3055], [-14.606, -0.7697, -3.1879], [-14.6573, -10.0713, -9.5856], [-3.2904, -6.1988, -7.5086], [-3.2661, -4.642, -5.3798], [-3.2078, -6.1388, -3.2426], [-3.1869, -4.6452, -1.0985], [-12.9664, -6.1588, -7.5012], [-13.0177, -4.6403, -5.3555], [-11.3039, -0.7385, -7.4297], [-11.2154, -10.0326, -13.7618], [-9.7856, -6.0357, -11.7703], [-9.7332, -4.6345, -9.6145], [-8.141, -0.7755, -7.4723], [-8.0885, -10.1943, -13.8598], [-18.6866, -8.115, -4.2716], [-16.4083, -6.1975, -3.3249], [-6.491, -9.0688, -11.7326], [-16.2708, -1.7731, -1.0832], [-14.6584, -3.661, 1.0387], [-14.61, -7.1919, -5.3276], [-12.998, -9.0607, -3.2126], [-13.0954, -1.8574, -1.0117], [-11.394, -3.6791, -3.2258], [-11.3795, -7.2201, -9.6377], [-11.4531, -3.5942, 1.0317], [-11.3686, -7.1644, -5.3335], [-1.6179, -3.6136, -3.245], [-11.4304, -7.2018, -1.1457], [-9.7722, -9.1424, -7.5829], [-9.7522, -1.7962, -5.2467], [-9.7526, -9.0511, -3.1737], [-9.7869, -1.6762, -1.0372], [-9.7195, -8.9749, 1.073], [-9.7605, -1.729, 3.1832], [-8.1137, -3.6811, -3.1833], [-8.1547, -7.2552, -9.6164], [-8.0873, -3.7338, 1.0371], [-8.1216, -7.1789, -5.3696], [-17.8715, -3.6139, -3.2967], [-8.102, -7.0877, -0.9605], [-6.4438, -9.0283, -7.3976], [-6.5068, -1.7964, -5.2984], [-6.5056, -9.0656, -3.2099], [-6.4211, -1.8158, -1.0318], [-16.2443, -9.01, -7.4491], [-6.4801, -1.7309, 3.2258], [-4.8468, -3.6555, -3.2288], [-4.9306, -7.1539, -9.6996], [-4.7788, -3.5526, 1.0117], [-4.8762, -7.1694, -5.3307], [-14.6415, -3.6602, -3.1804], [-14.5413, -7.2095, -9.7384], [-3.194, -9.0762, -7.3871], [-13.0274, -1.7545, 3.2288], [-13.0137, -9.0382, -11.7592], [-3.2159, -1.749, -1.0387], [-13.0824, -9.0206, -7.3483], [-12.9822, -1.7498, -5.363], [-11.353, -3.6369, -7.4602], [-1.6336, -7.1613, -5.3541], [-9.9199, -9.5372, -11.1114], [-9.7459, -1.7507, -9.614], [-8.1283, -3.6593, -7.4727], [-17.7038, -6.6928, -5.9752]]}}}}, "for reference, copper's vacancy, calculated alike": {"migration barrier, eV": {"r²SCAN": 0.81, "PBEsol": 0.82, "RPBE": 0.69}, "activation energy, with its formation, eV": {"r²SCAN": 1.96, "PBEsol": 2.07, "RPBE": 1.68}}, "run_times": ["r²SCAN relaxation of the crystal, and its stresses in each functional, in our DFT code (4 atoms): 157 s on 16 vCPUs (AMD EPYC).", "r²SCAN relaxation in our DFT code (96 atoms): 23 s on 16 vCPUs (AMD EPYC).", "r²SCAN single point, with a search for lower electronic states, in our DFT code (96 atoms): 517 s on 16 vCPUs (AMD EPYC).", "PBEsol single point, with a search for lower electronic states, in our DFT code (96 atoms): 155 s on 16 vCPUs (Intel Xeon).", "RPBE single point, with a search for lower electronic states, in our DFT code (96 atoms): 271 s on 16 vCPUs (AMD EPYC).", "r²SCAN vibrations in our DFT code, 6 runs (96 to 97 atoms): 13 to 341 s each on one H200.", "search for forms and paths on a learned potential (97 atoms): 744 s on 16 vCPUs (AMD EPYC).", "r²SCAN single points on proposed structures in our DFT code, 2 runs (97 atoms): 197 to 275 s each on 16 vCPUs (AMD EPYC).", "r²SCAN relaxation in our DFT code, 5 runs (97 atoms): 9 to 12 s each on one H200.", "r²SCAN climbing-image elastic band in our DFT code, 6 runs (97 atoms): 22 to 49 s each on one H200.", "r²SCAN single point, with a search for lower electronic states, in our DFT code, 4 runs (97 atoms): 19 to 24 s each on one H200.", "PBEsol single point, with a search for lower electronic states, in our DFT code, 4 runs (97 atoms): 13 to 21 s each on one H200.", "RPBE single point, with a search for lower electronic states, in our DFT code, 4 runs (97 atoms): 14 to 20 s each on one H200."]}